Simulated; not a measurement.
{"material": "P6₃/mmc Hf(10-11) on Fd-3m MgAl₂O₄(110)", "family": "metals on semiconductors and insulators", "design": {"substrate": "MgAl2O4", "film": "Hf", "fit": 1}, "method": "One abrupt interface between two stoichiometric slabs in vacuum, at 0 K, with the film strained to the substrate. Indices are on the axes of each space group's standard setting. Each crystal was relaxed beforehand in r²SCAN+rVV10 in VASP. The learned potential PET-MAD ranked its faces and endings, and with D3 chose the arrangement, and but for magnetic metals and some other magnets set the film's thinning and inner displacements and each slab's far face, which DFT holds as they are. r²SCAN+rVV10 in our DFT code (PAW, 480 eV, dipole correction) relaxed up to 6 Å on each side of the interface, and the same atoms of each slab alone, for up to three pairs of endings. The values are those of the pair with the highest work of separation less the cost of its two cuts, which is the potential's less what the bare slabs gain in DFT. Band edges are those of the unstrained bulk crystals in HSE06, plus any spin–orbit shift from r²SCAN in VASP, lined up by the atoms' potentials in each slab's middle, and followed to the interface along any field there.", "check_against_measurements": {"summary": "The barriers were compared with published measurements on 249 pairs, whatever face was measured and with a pair's two barriers related by its measured gap, and were 0.45 eV off for electrons and 0.53 for holes (root mean square), with the largest misses on wide gaps. Their differences between two substrates under one metal beat predicting none, though for electrons only narrowly without the gaps of over 5 eV, but those between two metals on one substrate didn't: they were 0.44 eV off against 0.38, though 70% of those measured at 0.2 eV or more had the right sign. The works were compared with those of 62 pairs, mostly from liquid drops on ceramics or glass and then raised by 28% (the median by which the solid metals' calculated surface energies exceed their liquids' measured surface tensions), and were 0.76 J/m² too high on average, most of all on nitrides, SiC and diamond, and their differences were worse than predicting none (1.04 against 0.54 J/m²). The dipole is unchecked. Where two metals' barriers were calculated to differ by 0.65 eV or more, the measured difference was typically a third of that, so a ranking of metals is the calculation's, and may not hold in real contacts. The 25 electron barriers that were calculated at 0.6 eV or less, with 1.5 eV or more for holes, were 0.5 eV too low on average. About a fifth of the library was added after this comparison: most of its magnets, ordered alloys and semimetals, every crystal of over 24 atoms, and those with Pr, Nd or a noble gas. Eleven electron barriers with those metals, seven of them Cr's, were then 0.77 eV off, or 0.43 without Cr on BN, which was 2.2 eV too low. Three more were stopped unfinished.", "properties": {"electron barrier": {"bar": "missed, with an error in a change of substrate of 0.63 eV, against a bar of 0.40 and 1.31 for predicting no change", "least_change_taken_as_resolved": "0.65 eV"}, "hole barrier": {"bar": "missed, with an error in a change of substrate of 0.80 eV, against a bar of 0.40 and 1.71 for predicting no change", "least_change_taken_as_resolved": "0.8 eV"}}, "failed": {"a barrier's change between two metals on one substrate": "an error of 0.44 eV, against a bar of 0.40 and 0.38 for predicting no change", "work of separation": "an error in a change of 1.04 J/m², against a bar of 0.45 and 0.54 for predicting no change"}}, "known_limit": "Against measurements of liquid metals on crystals with a gap, this method's works of separation did worse than predicting no change. They are those of ideal, clean faces, and can be many times the measured ones, above all on diamond, SiC and nitrides. Our DFT code often warns that a k-mesh, which is shifted off Γ, lacks the crystal's symmetry. For 107 bulk crystals with that warning, the HSE06 gaps were within 0.1 eV of VASP's. Its effect on the slabs is untested.", "warnings": ["Nothing tests how far the two crystals would react in time, or whether this interface could be grown. Other faces, endings or oxygen contents can give very different values."], "caution": "Some of these results are doubtful; see the notes after them.", "substrate": {"formula": "MgAl2O4", "space_group": "Fd-3m", "lattice_lengths_A": [8.062, 8.062, 8.062], "face": "(110)", "cells_in_the_ending": 1, "outer_planes_before_relaxing": "AlO, O at 0.3 Å, Mg₂Al₂O₄ at 1.6 Å, Al₂O₂ at 2.9 Å (the cut goes through a plane of Al₂O₂, and leaves it partly filled, with AlO)", "on_the_relaxed_bare_face": "each element's outermost atom lies at a depth of 0.0 Å for O, 0.3 Å for Al and 1.1 Å for Mg", "hse06_gap_eV": 7.27, "r2scan_rvv10_gap_without_spin_orbit_coupling_eV": 6.22, "spin_orbit_coupling_included": false, "bare_ionisation_energy_eV": 8.23, "bare_electron_affinity_eV": 0.96}, "film": {"formula": "Hf", "space_group": "P6_3/mmc", "lattice_lengths_A": [3.183, 3.183, 5.022], "face": "(10-11)", "cells_in_the_ending": 1, "outer_planes_before_relaxing": "Hf, Hf at 0.4 Å, Hf at 2.4 Å, Hf at 2.8 Å", "note": "The lattice lengths are the unstrained crystal's, and the bare levels the strained film's.", "bare_work_function_eV": 3.99}, "fit": "5 cells of Hf(10-11) on 2 of MgAl₂O₄(110), with [1-543] along [1-1-2], in 91.9 Å² and 246 atoms; the film is strained by +1.3% and −0.5% in the plane and −0.2% along its normal", "values": {"electron_barrier_eV": 2.32, "hole_barrier_eV": 4.95, "work_of_separation_J_per_m2": 2.1, "shortest_distance_across_A": 2.16, "interface_dipole_eV": 0.71}, "standard_errors": {}, "definitions": {"electron_barrier_eV": "The substrate's conduction edge less the Fermi level.", "hole_barrier_eV": "The Fermi level less the substrate's valence edge.", "work_of_separation_J_per_m2": "The energy to part the interface into two relaxed slabs, with the film still strained.", "shortest_distance_across_A": "The shortest distance between an atom of the substrate and one of the film.", "interface_dipole_eV": "How far joining raises the film's levels against the substrate's, from where a common vacuum level puts them."}, "search": ["the learned potential PET-MAD, with D3's dispersion, relaxed 32 placings, and has a work of separation of 2.11 J/m² for this one", "MgAl₂O₄ ends, before relaxing and in one cell of its face, in AlO, O at 0.3 Å, Mg₂Al₂O₄ at 1.6 Å, Al₂O₂ at 2.9 Å (the cut goes through a plane of Al₂O₂, and leaves it partly filled, with AlO)", "Hf ends, before relaxing and in one cell of its face, in Hf, Hf at 0.4 Å, Hf at 2.4 Å, Hf at 2.8 Å"], "other_endings": [], "bonding": "shortest distance across 2.16 Å (Hf–O, the film's atom first); contacts within 1.17 times their covalent radii and 0.7 Å of both atoms' shortest: Hf–O 12.0 per nm² at 2.16–2.75 Å, Hf–Al 6.5 per nm² at 2.76–3.14 Å", "structure": {"cell_A": [[5.7, 8.062, 0.0], [-5.7, 8.062, 0.0], [0.0, 0.0, 44.8]], "symbols": "O Al O Mg Mg Al Al O O O O O O Al Al O O Mg Mg Al Al O O O O O O Al Al O O Mg Mg Al Al O O O O O O Al Al O O Mg Mg Al Al O O O O O O Al Al O O Mg Mg Al Al O O O O O O Al Al O O Mg Mg Al Al O O O O O O Al Al O O Mg Mg Al Al O O O O O Al O O Al O Mg Mg Al Al O O O O O O Al Al O O Mg Mg Al Al O O O O O O Al Al O O Mg Mg Al Al O O O O O O Al Al O O Mg Mg Al Al O O O O O O Al Al O O Mg Mg Al Al O O O O O O Al Al O O Mg Mg Al Al O O O O O O Al Al O O Mg Mg Al Al O O O O O Al O Hf Hf Hf Hf Hf Hf Hf Hf Hf Hf Hf Hf Hf Hf Hf Hf Hf Hf Hf Hf Hf Hf Hf Hf Hf Hf Hf Hf Hf Hf Hf Hf Hf Hf Hf Hf Hf Hf Hf Hf Hf Hf Hf Hf Hf Hf Hf Hf Hf Hf", "substrate_atoms": 196, "positions_from_the_learned_potential_A": [[-2.0, 12.61, 6.84], [-2.69, 11.06, 7.18], [-2.77, 9.26, 7.05], [2.95, 5.98, 8.04], [-0.22, 4.13, 8.1], [-4.13, 8.95, 8.32], [-1.53, 8.94, 8.47], [-1.49, 10.8, 8.51], [4.38, 7.2, 8.36], [1.48, 2.97, 8.11], [1.4, 7.17, 8.25], [-2.92, 9.21, 9.67], [0.07, 0.91, 9.38], [0.06, 15.05, 9.54], [-2.83, 11.1, 9.81], [2.86, 4.9, 9.79], [0.0, 5.12, 9.76], [0.01, 1.99, 11.05], [-2.85, 7.97, 11.15], [-1.41, 13.12, 11.09], [1.42, 5.05, 11.07], [1.26, 6.92, 11.08], [1.56, 3.14, 11.11], [4.46, 6.94, 11.1], [-1.56, 11.19, 11.16], [-0.0, 13.21, 12.36], [2.85, 4.93, 12.36], [-2.85, 11.08, 12.51], [-0.0, 15.12, 12.51], [-0.0, 0.9, 12.67], [-2.85, 9.18, 12.67], [2.85, 6.05, 13.94], [-0.0, 12.09, 13.94], [-4.28, 9.07, 13.94], [-1.43, 9.07, 13.94], [-1.58, 10.98, 13.94], [4.43, 7.16, 13.94], [1.58, 2.91, 13.94], [1.27, 7.16, 13.94], [-2.85, 9.18, 15.21], [-0.0, 8.96, 15.21], [-0.0, 7.05, 15.36], [-2.85, 11.08, 15.36], [2.85, 4.93, 15.52], [-0.0, 13.21, 15.52], [-0.0, 10.08, 16.79], [-2.85, 8.06, 16.79], [-1.43, 13.1, 16.79], [1.43, 5.04, 16.79], [1.27, 6.95, 16.79], [1.58, 3.13, 16.79], [4.43, 6.95, 16.79], [-1.58, 11.19, 16.79], [-0.0, 5.15, 18.06], [2.85, 4.93, 18.06], [-2.85, 11.08, 18.21], [-0.0, 7.05, 18.21], [-0.0, 8.96, 18.37], [-2.85, 9.18, 18.37], [2.85, 6.05, 19.64], [0.0, 4.03, 19.64], [-4.28, 9.07, 19.64], [-1.43, 9.07, 19.64], [-1.58, 10.98, 19.64], [4.43, 7.16, 19.64], [1.58, 2.91, 19.64], [1.27, 7.16, 19.64], [-2.85, 9.18, 20.91], [-0.0, 0.9, 20.91], [-0.0, 7.05, 21.06], [-2.85, 11.08, 21.06], [2.85, 4.93, 21.22], [-0.0, 5.15, 21.22], [-0.01, 2.01, 22.48], [-2.85, 8.01, 22.39], [-1.43, 13.11, 22.48], [1.42, 5.04, 22.48], [1.27, 6.94, 22.51], [1.57, 3.12, 22.46], [4.43, 6.94, 22.5], [-1.57, 11.2, 22.45], [0.0, 5.12, 23.8], [2.84, 4.91, 23.76], [-2.84, 11.08, 23.81], [0.01, 7.01, 23.96], [-0.06, 0.95, 24.12], [-2.82, 9.15, 23.96], [2.86, 5.98, 25.37], [0.0, 4.04, 25.48], [-4.23, 9.02, 25.1], [-1.37, 9.04, 25.26], [-1.59, 10.9, 25.21], [4.29, 7.22, 25.3], [1.55, 2.84, 25.23], [1.3, 7.18, 25.32], [-2.92, 9.11, 26.57], [-2.86, 10.98, 26.57], [2.86, 4.68, 26.85], [-2.0, 4.55, 6.84], [3.01, 11.06, 7.18], [2.93, 9.26, 7.05], [-2.75, 5.98, 8.04], [-0.22, 12.19, 8.1], [1.57, 8.95, 8.32], [4.17, 8.94, 8.47], [-1.49, 2.74, 8.51], [-1.32, 7.2, 8.36], [1.48, 11.03, 8.11], [-4.3, 7.17, 8.25], [2.78, 9.21, 9.67], [0.07, 8.97, 9.38], [0.06, 6.99, 9.54], [2.87, 11.1, 9.81], [-2.84, 4.9, 9.79], [0.0, 13.18, 9.76], [0.01, 10.05, 11.05], [2.85, 7.97, 11.15], [-1.41, 5.06, 11.09], [1.42, 13.11, 11.07], [-4.44, 6.92, 11.08], [1.56, 11.2, 11.11], [-1.24, 6.94, 11.1], [-1.56, 3.13, 11.16], [-0.0, 5.15, 12.36], [-2.85, 4.93, 12.36], [2.85, 11.08, 12.51], [-0.0, 7.05, 12.51], [0.0, 8.96, 12.67], [2.85, 9.18, 12.67], [-2.85, 6.05, 13.94], [-0.0, 4.03, 13.94], [1.43, 9.07, 13.94], [4.28, 9.07, 13.94], [-1.58, 2.91, 13.94], [-1.27, 7.16, 13.94], [1.58, 10.98, 13.94], [-4.43, 7.16, 13.94], [2.85, 9.18, 15.21], [-0.0, 0.9, 15.21], [0.0, 15.12, 15.36], [2.85, 11.08, 15.36], [-2.85, 4.93, 15.52], [-0.0, 5.15, 15.52], [-0.0, 2.02, 16.79], [2.85, 8.06, 16.79], [-1.43, 5.04, 16.79], [1.43, 13.1, 16.79], [-4.43, 6.95, 16.79], [1.58, 11.19, 16.79], [-1.27, 6.95, 16.79], [-1.58, 3.13, 16.79], [-0.0, 13.21, 18.06], [-2.85, 4.93, 18.06], [2.85, 11.08, 18.21], [0.0, 15.12, 18.21], [-0.0, 0.9, 18.37], [2.85, 9.18, 18.37], [-2.85, 6.05, 19.64], [-0.0, 12.09, 19.64], [1.43, 9.07, 19.64], [4.28, 9.07, 19.64], [-1.58, 2.91, 19.64], [-1.27, 7.16, 19.64], [1.58, 10.98, 19.64], [-4.43, 7.16, 19.64], [2.85, 9.18, 20.91], [0.0, 8.96, 20.91], [-0.0, 15.12, 21.06], [2.85, 11.08, 21.06], [-2.85, 4.93, 21.22], [-0.0, 13.21, 21.22], [0.0, 10.09, 22.46], [2.86, 8.05, 22.49], [-1.41, 5.03, 22.47], [1.41, 13.1, 22.49], [-4.44, 6.93, 22.53], [1.58, 11.2, 22.5], [-1.26, 6.92, 22.5], [-1.57, 3.13, 22.47], [-0.02, 13.19, 23.82], [-2.85, 4.91, 23.75], [2.88, 11.09, 23.85], [-0.09, 15.08, 24.03], [0.07, 9.01, 24.08], [2.86, 9.24, 24.06], [-2.86, 6.3, 25.06], [-0.06, 12.08, 25.47], [1.48, 9.07, 25.26], [4.26, 9.04, 25.44], [-1.6, 2.95, 25.3], [-1.26, 7.25, 25.25], [1.58, 10.98, 25.47], [-4.47, 7.26, 25.32], [2.68, 8.8, 26.7], [2.95, 11.68, 26.58], [-2.99, 5.39, 26.72], [3.61, 5.9, 37.96], [0.47, 5.9, 37.57], [2.36, 7.52, 35.71], [-0.73, 7.51, 35.22], [1.07, 5.9, 33.24], [3.68, 7.51, 32.82], [-0.17, 7.46, 30.63], [2.48, 5.93, 30.48], [3.93, 7.76, 28.22], [0.77, 7.43, 27.43], [3.61, 9.13, 37.96], [0.47, 9.13, 37.57], [2.36, 10.75, 35.71], [-0.73, 10.74, 35.22], [1.07, 9.13, 33.24], [3.68, 10.74, 32.82], [-0.26, 10.69, 30.83], [2.39, 9.14, 30.5], [-1.18, 2.68, 28.65], [1.06, 10.31, 28.03], [-2.09, 4.29, 37.96], [0.47, 12.35, 37.57], [-3.34, 5.91, 35.71], [-0.73, 13.96, 35.22], [1.07, 12.35, 33.24], [-2.02, 5.9, 32.82], [-0.23, 14.07, 30.76], [2.28, 12.29, 30.31], [-1.58, 5.71, 28.33], [1.05, 14.0, 27.95], [-2.09, 7.51, 37.96], [-5.23, 7.51, 37.57], [-3.34, 9.13, 35.71], [-0.73, 1.06, 35.22], [-4.63, 7.52, 33.24], [-2.02, 9.13, 32.82], [-0.24, 0.97, 30.85], [-3.25, 7.43, 30.35], [-1.58, 9.12, 28.44], [-4.63, 8.9, 28.12], [-2.09, 10.74, 37.96], [0.47, 2.68, 37.57], [2.36, 4.3, 35.71], [-0.73, 4.29, 35.22], [1.07, 2.68, 33.24], [-2.02, 12.35, 32.82], [-0.26, 4.37, 30.92], [-3.4, 10.74, 30.29], [-1.36, 12.34, 28.51], [1.2, 4.66, 28.29]], "relaxed_positions_A": [[-2.0, 12.61, 6.84], [-2.69, 11.06, 7.18], [-2.77, 9.26, 7.05], [2.95, 5.98, 8.04], [-0.22, 4.13, 8.1], [-4.13, 8.95, 8.32], [-1.53, 8.94, 8.47], [-1.49, 10.8, 8.51], [4.38, 7.2, 8.36], [1.48, 2.97, 8.11], [1.4, 7.17, 8.25], [-2.92, 9.21, 9.67], [0.07, 0.91, 9.38], [0.06, 15.05, 9.54], [-2.83, 11.1, 9.81], [2.86, 4.9, 9.79], [0.0, 5.12, 9.76], [0.01, 1.99, 11.05], [-2.85, 7.97, 11.15], [-1.41, 13.12, 11.09], [1.42, 5.05, 11.07], [1.26, 6.92, 11.08], [1.56, 3.14, 11.11], [4.46, 6.94, 11.1], [-1.56, 11.19, 11.16], [0.0, 13.21, 12.36], [2.85, 4.93, 12.36], [-2.85, 11.08, 12.51], [0.0, 15.12, 12.51], [0.0, 0.9, 12.67], [-2.85, 9.18, 12.67], [2.85, 6.05, 13.94], [0.0, 12.09, 13.94], [-4.28, 9.07, 13.94], [-1.43, 9.07, 13.94], [-1.58, 10.98, 13.94], [4.43, 7.16, 13.94], [1.58, 2.91, 13.94], [1.27, 7.16, 13.94], [-2.85, 9.18, 15.21], [0.0, 8.96, 15.21], [0.0, 7.05, 15.36], [-2.85, 11.08, 15.36], [2.85, 4.93, 15.52], [0.0, 13.21, 15.52], [0.0, 10.08, 16.79], [-2.85, 8.06, 16.79], [-1.43, 13.1, 16.79], [1.43, 5.04, 16.79], [1.27, 6.95, 16.79], [1.58, 3.13, 16.79], [4.43, 6.95, 16.79], [-1.58, 11.19, 16.79], [0.0, 5.15, 18.06], [2.85, 4.93, 18.06], [-2.85, 11.08, 18.21], [0.0, 7.05, 18.21], [0.0, 8.96, 18.37], [-2.85, 9.18, 18.37], [2.85, 6.05, 19.64], [0.0, 4.03, 19.64], [-4.28, 9.07, 19.64], [-1.43, 9.07, 19.64], [-1.58, 10.98, 19.64], [4.43, 7.16, 19.64], [1.58, 2.91, 19.64], [1.27, 7.16, 19.64], [-2.85, 9.18, 20.91], [0.0, 0.9, 20.91], [0.0, 7.05, 21.06], [-2.85, 11.08, 21.06], [2.85, 4.93, 21.22], [0.0, 5.15, 21.22], [-0.01, 2.02, 22.49], [-2.85, 8.0, 22.41], [-1.42, 13.11, 22.5], [1.42, 5.04, 22.5], [1.27, 6.94, 22.52], [1.57, 3.13, 22.45], [4.43, 6.93, 22.51], [-1.57, 11.2, 22.44], [0.01, 5.11, 23.81], [2.85, 4.91, 23.75], [-2.84, 11.08, 23.81], [0.02, 7.0, 24.0], [-0.07, 0.94, 24.1], [-2.84, 9.17, 23.94], [2.87, 5.98, 25.38], [0.05, 4.04, 25.52], [-4.25, 9.04, 25.12], [-1.43, 9.02, 25.21], [-1.57, 10.9, 25.18], [4.3, 7.23, 25.33], [1.59, 2.85, 25.21], [1.29, 7.18, 25.41], [-2.88, 9.1, 26.55], [-2.81, 10.98, 26.55], [2.8, 4.68, 26.85], [-2.0, 4.55, 6.84], [3.01, 11.06, 7.18], [2.93, 9.26, 7.05], [-2.75, 5.98, 8.04], [-0.22, 12.19, 8.1], [1.57, 8.95, 8.32], [4.17, 8.94, 8.47], [-1.49, 2.74, 8.51], [-1.32, 7.2, 8.36], [1.48, 11.03, 8.11], [-4.3, 7.17, 8.25], [2.78, 9.21, 9.67], [0.07, 8.97, 9.38], [0.06, 6.99, 9.54], [2.87, 11.1, 9.81], [-2.84, 4.9, 9.79], [0.0, 13.18, 9.76], [0.01, 10.05, 11.05], [2.85, 7.97, 11.15], [-1.41, 5.06, 11.09], [1.42, 13.11, 11.07], [-4.44, 6.92, 11.08], [1.56, 11.2, 11.11], [-1.24, 6.94, 11.1], [-1.56, 3.13, 11.16], [0.0, 5.15, 12.36], [-2.85, 4.93, 12.36], [2.85, 11.08, 12.51], [0.0, 7.05, 12.51], [0.0, 8.96, 12.67], [2.85, 9.18, 12.67], [-2.85, 6.05, 13.94], [0.0, 4.03, 13.94], [1.43, 9.07, 13.94], [4.28, 9.07, 13.94], [-1.58, 2.91, 13.94], [-1.27, 7.16, 13.94], [1.58, 10.98, 13.94], [-4.43, 7.16, 13.94], [2.85, 9.18, 15.21], [0.0, 0.9, 15.21], [0.0, 15.12, 15.36], [2.85, 11.08, 15.36], [-2.85, 4.93, 15.52], [0.0, 5.15, 15.52], [0.0, 2.02, 16.79], [2.85, 8.06, 16.79], [-1.43, 5.04, 16.79], [1.43, 13.1, 16.79], [-4.43, 6.95, 16.79], [1.58, 11.19, 16.79], [-1.27, 6.95, 16.79], [-1.58, 3.13, 16.79], [0.0, 13.21, 18.06], [-2.85, 4.93, 18.06], [2.85, 11.08, 18.21], [0.0, 15.12, 18.21], [0.0, 0.9, 18.37], [2.85, 9.18, 18.37], [-2.85, 6.05, 19.64], [0.0, 12.09, 19.64], [1.43, 9.07, 19.64], [4.28, 9.07, 19.64], [-1.58, 2.91, 19.64], [-1.27, 7.16, 19.64], [1.58, 10.98, 19.64], [-4.43, 7.16, 19.64], [2.85, 9.18, 20.91], [0.0, 8.96, 20.91], [0.0, 15.12, 21.06], [2.85, 11.08, 21.06], [-2.85, 4.93, 21.22], [0.0, 13.21, 21.22], [-0.0, 10.08, 22.49], [2.86, 8.05, 22.51], [-1.41, 5.04, 22.49], [1.4, 13.11, 22.51], [-4.45, 6.93, 22.51], [1.57, 11.19, 22.5], [-1.25, 6.93, 22.49], [-1.58, 3.13, 22.46], [-0.02, 13.18, 23.83], [-2.85, 4.92, 23.75], [2.87, 11.09, 23.86], [-0.08, 15.08, 24.05], [0.08, 9.0, 24.11], [2.84, 9.22, 24.09], [-2.89, 6.27, 25.12], [-0.04, 12.1, 25.55], [1.49, 9.07, 25.3], [4.26, 9.06, 25.4], [-1.57, 2.95, 25.23], [-1.3, 7.24, 25.21], [1.63, 11.0, 25.48], [-4.46, 7.27, 25.29], [2.68, 8.84, 26.76], [3.07, 11.66, 26.56], [-2.99, 5.34, 26.78], [3.69, 5.88, 38.03], [0.55, 5.88, 37.64], [2.44, 7.51, 35.78], [-0.66, 7.5, 35.29], [1.14, 5.89, 33.31], [3.76, 7.5, 32.89], [-0.07, 7.46, 30.67], [2.52, 5.89, 30.53], [4.06, 7.77, 28.16], [0.92, 7.4, 27.54], [3.69, 9.11, 38.03], [0.55, 9.11, 37.64], [2.44, 10.73, 35.78], [-0.66, 10.72, 35.29], [1.14, 9.11, 33.31], [3.76, 10.72, 32.89], [-0.19, 10.72, 30.89], [2.44, 9.14, 30.55], [-1.14, 2.65, 28.67], [1.16, 10.42, 28.12], [-2.01, 4.27, 38.03], [0.55, 12.33, 37.64], [-3.26, 5.89, 35.78], [-0.66, 13.95, 35.29], [1.14, 12.34, 33.31], [-1.94, 5.89, 32.89], [-0.14, 14.01, 30.92], [2.37, 12.3, 30.45], [-1.5, 5.76, 28.3], [1.09, 13.93, 28.12], [-2.01, 7.5, 38.03], [-5.15, 7.5, 37.64], [-3.26, 9.12, 35.78], [-0.66, 1.05, 35.29], [-4.56, 7.5, 33.31], [-1.94, 9.11, 32.89], [-0.16, 0.94, 30.87], [-3.19, 7.46, 30.44], [-1.45, 9.14, 28.44], [-4.49, 8.86, 28.16], [-2.01, 10.72, 38.03], [0.55, 2.66, 37.64], [2.44, 4.28, 35.78], [-0.66, 4.27, 35.29], [1.14, 2.66, 33.31], [-1.94, 12.34, 32.89], [-0.18, 4.36, 30.97], [-3.35, 10.71, 30.39], [-1.39, 12.32, 28.55], [1.23, 4.54, 28.38]], "largest_force_eV_per_A": 0.015}, "notes_on_the_results": {"warnings": ["MgAl₂O₄'s bare levels, and so the dipole, are those of its partly filled plane, and may be far from a real surface's. So may the line-up, where the crystals hardly bond."]}, "run_times": ["structure search with the learned potential PET-MAD and D3 (246 atoms): 939 s on 16 vCPUs (AMD EPYC).", "r²SCAN+rVV10 potentials and edges of a bulk crystal in our DFT code (14 atoms): 4 s on 16 vCPUs (AMD EPYC).", "HSE06 band edges of a bulk crystal in our DFT code (14 atoms): 11 s on 16 vCPUs (Intel Xeon).", "r²SCAN+rVV10 relaxation of a slab in our DFT code, 3 runs (50 to 246 atoms): 78 to 2,585 s each on 16 vCPUs (Intel Xeon).", "r²SCAN+rVV10 single point of a slab in our DFT code (246 atoms): 427 s on 60 vCPUs (Intel Xeon).", "r²SCAN+rVV10 single point of a slab in our DFT code, 2 runs (50 to 196 atoms): 79 to 362 s each on 16 vCPUs (Intel Xeon)."]}